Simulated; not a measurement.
{"title": "H dissolved in Nb₂N, between its sites and at its vacancies", "series": ["H in conducting nitrides, at vacancies", "H in conducting nitrides, between the sites", "Light impurities in Nb₂N, at N vacancies", "Light impurities in Nb₂N, at Nb vacancies", "Light impurities in Nb₂N, between the sites"], "method": "Plane-wave PAW DFT in VASP 6.6.1, in a neutral periodic cell of the ideal crystal, of fixed size, with no spin–orbit coupling. The supercells have no spin, though PBEsol tested the guest's main structures for a moment. The learned potentials PET-OMat-S 1.0 and PET-MAD-S 1.6 proposed structures and shaped the optimiser's steps, and give none of the values. r²SCAN relaxed them with quicker settings: a coarse 2×2×2 k-mesh, a smearing of 0.2 eV, a cutoff of 400 eV, and softer PAW datasets, some with fewer semicore shells. Those also gave the guest's force constants, by central differences with the host held still. Its final energies are single points at 500 eV, with the recommended or harder datasets, on a 5×5×5 mesh in the coarse mesh's density (Harris's energy), extrapolated from a smearing of 0.1 eV to none. For those each structure was given any symmetry that it had within 0.1 Å, and stretched to those datasets' lattice, which was relaxed at 800 eV. r²SCAN+rVV10, PBEsol and RPBE gave single points at those structures on the coarse mesh, stretched to each one's own lattice (for r²SCAN+rVV10 only to first order, by the pressure), and take r²SCAN's correction for the mesh and its force constants. Each relaxed its own gases and elements.", "search": "Each potential relaxed the guest from starts all over the crystal and within 2.8 Å of each vacancy, and shook the lowest forms. Forms with a neighbour of another element in the vacancy, and the guest at that neighbour's site, were also sought. r²SCAN screened the unlike low ones by single points, and relaxed the likeliest. A lower form can be missed, and the guest meets no other defect or guest. Twenty random cases were searched again, harder and from another seed but with the same potentials. They gave no lower interstitial, and one trap that was 0.04 eV lower. ", "definitions": "A solution energy is that of putting one guest atom in the crystal, in the lowest form found, and is positive where that costs energy. It's static unless it has the zero-point energies, of the guest and the gas alone. At a vacancy the guest may take the empty site or lie beside it, and the removed atom joins its own pure element (N₂ gas; body-centred cubic Nb), so those energies are lower in a crystal that is poor in that element, and the sites are not for one equilibrium. A binding energy is that gained when an interstitial guest meets a vacancy that is already there. A solubility is the guests per host atom in equilibrium with 1 bar of each named gas, for an ideal gas and guests that don't meet. Above about −2 it only says how far the guest's activity must fall for the solution to be dilute, and any compound that the guest forms with the host would cap it. Values at a temperature count the guest's own harmonic vibrations and its equivalent places, but not the host's vibrations, expansion, melting or changes of phase, which can be worth a decade or two. A relaxation volume is the defect's swelling of the crystal at a fixed shape: the rise in the cell's pressure times its volume, over the bulk modulus for an even scaling of the perfect crystal. A free crystal's can differ much where the crystal is anisotropic or its atoms shift under pressure, and a small one even in sign. The strain energy is roughly what the even swelling would release, and hasn't been taken off.", "known_errors": "We found no sound measurement for this sort of guest and host, so these values are unchecked. In tests, a still finer mesh moved solution and binding energies by up to 0.07 eV (6%) in eight cases, harder datasets at 600 eV by up to 0.04 eV (1%) in six, and a self-consistent density moved five solution energies by up to 0.03 eV (1%). Seventeen metals' vacancies were within 3% of a second program's. The fine mesh's own correction can be 0.6 eV (20 to 60%), so the other methods, which borrow it, aren't wholly independent. The cell's size wasn't tested. Relaxation volumes come from the coarse mesh, and were up to 12% off for five interstitials, and probably about 20% for copper's vacancy, though one doubtful test gave 50%.", "host": {"name": "Nb₂N", "structure": "ε-Fe₂N type, a hexagonal metal with half its octahedral holes filled", "space_group": "P-31m (162)", "r²SCAN lattice constants, Å": [5.302, 5.302, 4.974], "r²SCAN bulk modulus, under a uniform stretch with no relaxation, GPa": 272, "supercell": "108 sites, about 12 Å or more from their images", "formation energy, eV per atom": {"r²SCAN": -1.06, "r²SCAN+rVV10": -1.11, "PBEsol": -1.08, "RPBE": -0.82}, "r²SCAN mean Bader charges, e": {"Nb": 0.87, "N": -1.75}}, "forms": {"as an interstitial": {"solution energy, eV": {"from H₂ gas": {"static": {"r²SCAN": -0.06, "r²SCAN+rVV10": -0.11, "PBEsol": -0.26, "RPBE": 0.1}, "with zero-point energies": {"r²SCAN": -0.05, "r²SCAN+rVV10": -0.1, "PBEsol": -0.24, "RPBE": 0.11}}}, "agreement": "r²SCAN, r²SCAN+rVV10, PBEsol and RPBE put the static solution energy from H₂ gas from -0.26 to 0.10 eV, a spread of 600% of r²SCAN's value, and differ on its sign.", "log₁₀ of the solubility in this form": {"under H₂": {"100 °C": {"r²SCAN": -2.8, "r²SCAN+rVV10": -2.1, "PBEsol": -0.3, "RPBE": -5.1}, "400 °C": {"r²SCAN": -3.3, "r²SCAN+rVV10": -2.9, "PBEsol": -1.9, "RPBE": -4.5}, "800 °C": {"r²SCAN": -3.4, "r²SCAN+rVV10": -3.2, "PBEsol": -2.5, "RPBE": -4.2}}}, "r²SCAN's lowest form": {"form": "The guest lies 2.18 Å from the nearest site, which is one of Nb.", "guest's nearest atoms' distances, Å": {"Nb": [2.19, 2.19, 2.19, 2.19, 2.19, 2.19], "N": [2.53, 2.53]}, "guest's Bader charge, e": -0.63, "guest's Bader volume, Å³": 4.8, "quanta of the guest's vibrations, meV": [74, 74, 143], "relaxation volume, Å³": 0.8, "strain energy of the fixed cell, eV": 0.0, "atoms around the guest (x y z from it, Å)": "Nb 0.89 -1.54 1.27; Nb -1.78 0.00 1.27; Nb -0.89 -1.54 -1.27; Nb 0.89 1.54 1.27; Nb 1.78 0.00 -1.27; Nb -0.89 1.54 -1.27; N 0.00 0.00 -2.53; N 0.00 0.00 2.53; N 2.67 1.54 0.00; N 0.00 3.08 0.00; N 0.00 -3.08 0.00; N -2.67 -1.54 0.00; N 2.67 -1.54 0.00; N -2.67 1.54 0.00"}, "other low forms": [{"static energy over that form, eV": {"r²SCAN": 0.03, "r²SCAN+rVV10": 0.03, "PBEsol": 0.04, "RPBE": 0.04}, "in r²SCAN": {"form": "The guest lies 2.17 Å from the nearest site, which is one of Nb.", "guest's nearest atoms' distances, Å": {"Nb": [2.18, 2.18, 2.18, 2.18, 2.18, 2.18], "N": [2.53, 2.53]}, "guest's Bader charge, e": -0.63, "guest's Bader volume, Å³": 4.6, "quanta of the guest's vibrations, meV": [92, 92, 143], "relaxation volume, Å³": 0.8, "strain energy of the fixed cell, eV": 0.0, "atoms around the guest (x y z from it, Å)": "Nb 0.89 1.54 -1.25; Nb -0.89 -1.54 1.25; Nb 1.78 0.00 1.25; Nb -0.89 1.54 1.25; Nb -1.78 0.00 -1.25; Nb 0.89 -1.54 -1.25; N 0.00 0.00 -2.53; N 0.00 0.00 2.53; N 2.67 1.54 0.00; N 0.00 -3.08 0.00; N -2.67 1.54 0.00"}}]}, "at the N vacancy": {"site": "N has 2 kinds of site, and its lowest vacancy found is on the Wyckoff site 2d with or without the guest.", "lone vacancy's formation energy, eV": {"r²SCAN": 3.68, "r²SCAN+rVV10": 3.85, "PBEsol": 3.82, "RPBE": 2.94}, "solution energy, with the making of the vacancy, eV": {"from H₂ gas": {"static": {"r²SCAN": 3.01, "r²SCAN+rVV10": 3.14, "PBEsol": 2.98, "RPBE": 2.48}, "with zero-point energies": {"r²SCAN": 3.03, "r²SCAN+rVV10": 3.15, "PBEsol": 3.0, "RPBE": 2.5}}}, "binding energy, eV": {"static": {"r²SCAN": 0.61, "r²SCAN+rVV10": 0.61, "PBEsol": 0.58, "RPBE": 0.57}, "with zero-point energies": {"r²SCAN": 0.6, "r²SCAN+rVV10": 0.6, "PBEsol": 0.57, "RPBE": 0.56}}, "agreement": "r²SCAN, r²SCAN+rVV10, PBEsol and RPBE put the static binding energy from 0.57 to 0.61 eV, a spread of 7% of r²SCAN's value.", "log₁₀ of the vacancies per host atom that would trap half of the guests": {"100 °C": {"r²SCAN": -8.8, "r²SCAN+rVV10": -8.8, "PBEsol": -8.5, "RPBE": -8.3}, "400 °C": {"r²SCAN": -5.1, "r²SCAN+rVV10": -5.1, "PBEsol": -4.9, "RPBE": -4.8}, "800 °C": {"r²SCAN": -3.4, "r²SCAN+rVV10": -3.4, "PBEsol": -3.3, "RPBE": -3.2}}, "in r²SCAN": {"form": "The guest is on a site of N, 0.0 Å from its centre.", "guest's nearest atoms' distances, Å": {"Nb": [2.17, 2.17, 2.17, 2.17, 2.17, 2.17]}, "guest's Bader charge, e": -0.68, "guest's Bader volume, Å³": 4.8, "quanta of the guest's vibrations, meV": [96, 106, 106], "relaxation volume, Å³": -1.3, "strain energy of the fixed cell, eV": 0.0, "atoms around the guest (x y z from it, Å)": "Nb 0.90 1.53 1.25; Nb -0.90 1.53 -1.25; Nb 1.78 0.02 -1.25; Nb 0.87 -1.55 1.25; Nb -1.78 0.02 1.25; Nb -0.87 -1.55 -1.25; N -2.68 1.55 0.00; N 2.68 1.55 0.00; N 0.00 -3.09 0.00"}}, "at the Nb vacancy": {"lone vacancy's formation energy, eV": {"r²SCAN": 2.91, "r²SCAN+rVV10": 3.1, "PBEsol": 3.19, "RPBE": 2.65}, "solution energy, with the making of the vacancy, eV": {"from H₂ gas": {"static": {"r²SCAN": 2.44, "r²SCAN+rVV10": 2.57, "PBEsol": 2.61, "RPBE": 2.39}, "with zero-point energies": {"r²SCAN": 2.5, "r²SCAN+rVV10": 2.62, "PBEsol": 2.67, "RPBE": 2.45}}}, "binding energy, eV": {"static": {"r²SCAN": 0.42, "r²SCAN+rVV10": 0.42, "PBEsol": 0.32, "RPBE": 0.37}, "with zero-point energies": {"r²SCAN": 0.37, "r²SCAN+rVV10": 0.37, "PBEsol": 0.27, "RPBE": 0.32}}, "agreement": "r²SCAN, r²SCAN+rVV10, PBEsol and RPBE put the static binding energy from 0.32 to 0.42 eV, a spread of 24% of r²SCAN's value.", "log₁₀ of the vacancies per host atom that would trap half of the guests": {"100 °C": {"r²SCAN": -5.7, "r²SCAN+rVV10": -5.8, "PBEsol": -4.4, "RPBE": -5.1}, "400 °C": {"r²SCAN": -3.3, "r²SCAN+rVV10": -3.4, "PBEsol": -2.6, "RPBE": -3.0}, "800 °C": {"r²SCAN": -2.2, "r²SCAN+rVV10": -2.2, "PBEsol": -1.7, "RPBE": -2.0}}, "in r²SCAN": {"form": "The guest lies 1.45 Å from the nearest site, which is one of Nb. Site with no atom of its own within 0.7 Å: Nb (1.4 Å from the guest).", "guest's nearest atoms' distances, Å": {"Nb": [1.93, 2.09, 2.09], "N": [2.37]}, "guest's Bader charge, e": -0.5, "guest's Bader volume, Å³": 6.0, "quanta of the guest's vibrations, meV": [103, 113, 171], "relaxation volume, Å³": -3.8, "strain energy of the fixed cell, eV": 0.01, "atoms around the guest (x y z from it, Å)": "Nb 0.24 -0.42 1.87; Nb 1.95 -0.35 -0.65; Nb -0.68 -1.86 -0.65; N 1.15 -1.99 0.61; N -1.59 -0.44 -1.93; N 1.17 1.16 -1.93; Nb 0.23 -0.39 -3.10; N -1.55 2.68 0.61; Nb -2.41 1.12 1.78; Nb 0.23 2.64 1.78; Nb 2.01 2.66 -0.66; Nb -3.31 -0.41 -0.66; N -1.54 -0.42 3.10; N 1.13 1.12 3.10"}}}, "run_times": ["a perfect crystal, relaxed in r²SCAN in VASP, 3 runs (1 to 9 atoms): 56 to 1,319 s each on 32 vCPUs (AMD EPYC, Intel Xeon).", "a perfect crystal, relaxed in PBEsol in VASP, 2 runs (1 to 9 atoms): 43 to 867 s each on 32 vCPUs (AMD EPYC).", "a perfect crystal, relaxed in RPBE in VASP, 2 runs (1 to 9 atoms): 41 to 990 s each on 32 vCPUs (AMD EPYC).", "a perfect crystal, relaxed in r²SCAN+rVV10 in VASP, 2 runs (1 to 9 atoms): 102 to 2,214 s each on 32 vCPUs (AMD EPYC, Intel Xeon).", "a reference gas, relaxed in r²SCAN in VASP, with its vibrations, 2 runs (2 atoms): 197 to 351 s each on 16 vCPUs (AMD EPYC).", "a reference gas, relaxed in PBEsol in VASP, with its vibrations, 2 runs (2 atoms): 131 to 195 s each on 16 vCPUs (AMD EPYC).", "a reference gas, relaxed in RPBE in VASP, with its vibrations, 2 runs (2 atoms): 90 to 185 s each on 16 vCPUs (AMD EPYC).", "a reference gas, relaxed in r²SCAN+rVV10 in VASP, with its vibrations, 2 runs (2 atoms): 550 to 1,448 s each on 16 vCPUs (AMD EPYC).", "single points in r²SCAN and r²SCAN+rVV10 in VASP, with Bader charges by critic2, and r²SCAN's levels on the fine mesh, 9 runs (107 to 109 atoms): 3,669 to 22,084 s each on 32 vCPUs (AMD EPYC, Intel Xeon).", "a PBEsol single point in VASP, on the coarse mesh, 9 runs (107 to 109 atoms): 639 to 1,253 s each on 16 vCPUs (AMD EPYC, Intel Xeon).", "a RPBE single point in VASP, on the coarse mesh, 9 runs (107 to 109 atoms): 891 to 1,717 s each on 16 vCPUs (AMD EPYC, Intel Xeon).", "a search for forms and paths with the learned potential PET-OMat-S 1.0, which only proposes structures (109 atoms): 1,104 s on 8 vCPUs (AMD EPYC).", "a search for forms and paths with the learned potential PET-MAD-S 1.6, which only proposes structures (109 atoms): 1,192 s on 8 vCPUs (AMD EPYC).", "the choice of the next runs, with any further paths from the learned potential PET-OMat-S 1.0, 3 runs: 2 to 4 s each on 4 vCPUs (AMD EPYC, Intel Xeon).", "a r²SCAN single point in VASP, to screen a proposed structure, 33 runs (107 to 109 atoms): 557 to 1,282 s each on 16 vCPUs (AMD EPYC, Intel Xeon).", "a r²SCAN relaxation in VASP, with the guest's force constants, 7 runs (108 to 109 atoms): 1,880 to 3,329 s each on 32 vCPUs (AMD EPYC, Intel Xeon).", "a r²SCAN search for a saddle in VASP, with the guest's force constants and a descent to its ends, 2 runs (109 atoms): 6,569 to 7,315 s each on 32 vCPUs (AMD EPYC, Intel Xeon).", "PBEsol single points in VASP, with and without spin, 4 runs (108 to 109 atoms): 1,605 to 2,074 s each on 16 vCPUs (AMD EPYC).", "a search for single sites' forms with the learned potential PET-MAD-S 1.6, which only proposes structures, 2 runs (107 atoms): 662 to 933 s each on 4 vCPUs (AMD EPYC).", "a search for single sites' forms with the learned potential PET-OMat-S 1.0, which only proposes structures, 2 runs (107 atoms): 535 to 771 s each on 4 vCPUs (AMD EPYC).", "a r²SCAN relaxation in VASP, 2 runs (107 atoms): 1,210 to 2,294 s each on 32 vCPUs (AMD EPYC, Intel Xeon).", "a search for the guest's forms at a vacancy with the learned potential PET-OMat-S 1.0, which only proposes structures, 4 runs (108 atoms): 221 to 308 s each on 8 vCPUs (AMD EPYC, Intel Xeon).", "a search for the guest's forms at a vacancy with the learned potential PET-MAD-S 1.6, which only proposes structures, 2 runs (108 atoms): 280 to 353 s each on 8 vCPUs (AMD EPYC, Intel Xeon)."]}